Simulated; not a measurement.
{"formula": "K3LuIr2O9", "space_group": "P6_3/mmc", "property": "Bader charges", "method": {"name": "r²SCAN, with Bader's analysis of the density", "program": "our DFT code", "known_error": "In our tests on over 100 crystals, our DFT code's and VASP's mean charges of an element differed by 0.01 e in the median, and by about 0.3 e at most, in perchlorates, where our DFT code's match a calculation with all the electrons."}, "notes": ["Sites are numbered by element in the order of the structure's list, and are given only where an element's atoms differ by 0.05 e or more.", "A Bader charge is not an oxidation state: in a salt it's usually smaller, and in an alloy it also counts how the atoms share the space.", "Our own script averages the atoms' charges, and gives any maximum of the density on a bond between two like atoms of a non-metal or metalloid to those atoms.", "The values leave out spin–orbit coupling.", "The remaining notes are on the crystal's structure and ground state.", "With spin–orbit coupling a gap in r²SCAN is usually too narrow, so it needn't be nearer the real one than the gap without.", "The magnetic orders were compared without spin–orbit coupling, which is strong on Ir, and can change which is lowest.", "r²SCAN can choose the wrong magnetic order, or give one to a crystal that really has none."], "caution": "The crystal's structure or ground state is in some doubt; see the notes after the results.", "structure": {"cell": {"a": 5.869, "c": 14.357}, "sites": [["K", "2b", 0, 0, 0.25], ["K", "4f", "1/3", "2/3", 0.104], ["Lu", "2a", 0, 0, 0], ["Ir", "4f", "1/3", "2/3", 0.6531], ["O", "6h", 0.5265, 0.053, 0.25], ["O", "12k", 0.1765, 0.353, 0.5848]], "relaxed_in": "r²SCAN", "starting_structure": "a guess, made by putting other elements into another crystal's structure, and relaxing or resizing it with learned potentials"}, "values": {"mean_charges_e": {"K": 0.87, "Lu": 2.24, "Ir": 2.24, "O": -1.04}, "charges_of_unlike_sites_e": {"O1": -0.99, "O2": -1.06}, "mean_basin_volumes_Å3": {"K": 18.0, "Lu": 11.6, "Ir": 10.7, "O": 14.1}}, "ground_state": {"method": "r²SCAN", "program": "our DFT code", "energy_above_hull_meV_per_atom": 0, "magnetic_order": "antiferromagnetic", "kind_of_order_is_decided_in_this_method": false}, "notes_on_the_results": {"notes": ["The remaining notes are on the crystal's structure and ground state.", "The magnetic order is undecided, since the states that were compared may fill their orbitals differently.", "The ground state's band edges weren't searched for again with spin–orbit coupling, so its gap with that may be too wide.", "Without a U, the gap in r²SCAN of a compound with moments on an open d shell can be several times too narrow."]}, "run_times": {"this_property": ["Our DFT code, r²SCAN single point with Bader charges (30 atoms, 147 k-points, spin-polarised): 2.5 min on 16 vCPUs (Intel Xeon)."]}}